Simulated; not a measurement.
{"what": "One Ar atom of 25 eV hits bare Ge(100), with buckled dimers (p(2×2)), along the normal, as an ion from a plasma would", "aimed_at": "point 1 of an evenly scattered sequence", "series": "Other records change one of the energy, the projectile, the angle, the aim and the surface.", "method": "Born–Oppenheimer dynamics on r²SCAN forces from plane-wave PAW DFT in VASP, at a cutoff of 400 eV, with the PAW files Ge_d, H_GW and Ar_GW, the Γ point, Gaussian smearing of 0.08 eV and no dipole correction. Our script moved the atoms by velocity Verlet, with a varying time step. The slab was relaxed in r²SCAN, to forces of 0.02 eV/Å, and starts at rest, with no thermal or zero-point motion. The Ar arrives as a neutral atom with 25 eV far from the surface, and stands for an ion that has been neutralised on its way in. The atoms at the slab's back are on weak springs, with friction and a mass of at least 16 daltons, so that they take up the shock as a deep solid would. Atoms over 6.4 Å to the side of the first contact have a weaker friction, which takes up what would have spread sideways, unless the projectile has touched them or they're off their sites. Spin-polarised states are tried as atoms come loose. They're also tried every 70 steps while a bond is broken. If a trial's state is lower, and the atom or group that gains the moment is loose, that gets the difference back as motion, having been pulled back by too high a state. Otherwise the difference is lost. Whatever comes clear of the slab is taken out of the cell, and its energy is corrected for the rest of its way by calculating it and the slab apart. The run ends 60 fs after the last atom had 1 eV or was on its way out, or at a limit of time or steps. It goes on for up to 510 fs after the hardest collision while a halogen, or a projectile heavier than He, is driven in and most of the energy is potential, since it may then rebound. This one first stopped at 367 fs, and was continued in case a displaced atom had been slow only at its turning point. If a bond has changed, an atom other than H is over 2 Å from its place, or the slab has gained or lost an atom, it's then relaxed with its back held, which is a sudden quench.", "surface": "The slab was cut from the bulk crystal, with 7 atomic layers and an H-capped back. The lowest 2 layers and their H are held. The p(2×2) buckling stands in for the real face's closely related c(4×2). For this impact it was repeated sideways, to 2 times the area. The cell is Ge₁₁₂H₃₂, over 256 Å², and 9.7 Å thick. Here only 64 atoms count as its back, and the rest are free.", "known_errors": "This is one trajectory, and no yield or mean. The first collision changes smoothly with the aim and the energy, but what leaves and what damage stays can change wholly with a shift of a few tenths of an Å, as a real surface's vibrations would bring. The surface is undamaged, where one under a plasma is soon disordered. The electrons stay in their ground state, so an ion's neutralisation energy and any heating of the electrons are left out. Along the part of its path that lies no more than 1 Å outside the slab, Lindhard and Scharff's formula puts the projectile's loss to them at 2.4 eV (9% of its energy), which is only a rough guide for so slow an atom. The usual cells' sizes and frictions were tested with the learned potential NEP89 and a ZBL repulsion, on 780 impacts of Ar at 25 to 75 eV on 13 surfaces, against cells of about 800 to 1,500 atoms, which for the amorphous ones were wider but no deeper. The projectile's fate was the same in 97%, and the energy that it kept differed by a mean 0.4% of the impact's. Where either cell lost an atom off its top, both lost as many in about 70%. The counts of broken bonds differed by 28% of their mean. This sort of impact hasn't been checked against measurements.", "depths": "Depths count down from the host's top, which is the highest atom of its own elements in the slab at rest, outside any loose molecule, and are negative above that. Bonds are judged by distance.", "first_atoms_near_the_line_of_flight_in_r²SCAN": [{"atom": "Ge", "depth_Å": 1.61, "off_the_line_by_Å": 1.0, "bonded_to": "4 Ge", "its_shortest_bond_Å": 2.44}, {"atom": "Ge", "depth_Å": 2.95, "off_the_line_by_Å": 1.57, "bonded_to": "4 Ge", "its_shortest_bond_Å": 2.47}, {"atom": "Ge", "depth_Å": 4.41, "off_the_line_by_Å": 1.96, "bonded_to": "4 Ge", "its_shortest_bond_Å": 2.47}, {"atom": "Ge", "depth_Å": 5.92, "off_the_line_by_Å": 1.47, "bonded_to": "4 Ge", "its_shortest_bond_Å": 2.43}], "outcome_in_r²SCAN": "The Ar is reflected, and keeps 2.50 eV (10.0% of its energy). Nothing else leaves within 544 fs. Once relaxed, atoms of the slab that have moved by over 1 Å: 5 Ge (the deepest began 1.6 Å beneath the host's top). The furthest move is 3.51 Å. Bonds between its remaining atoms that are broken: 6 Ge–Ge. New ones: 10 Ge–Ge (2.35 to 2.89 Å).", "the_trajectory_in_r²SCAN": {"fs": 544, "steps": 206, "the_projectile's_greatest_depth_Å": 1.75, "its_closest_approaches_Å": {"Ge": 1.69}, "falls_to_a_lower_electronic_state": ["0.15 eV at 139 fs"], "what_came_clear": [{"what": "Ar", "through": "the top", "clear_after_fs": 307, "kinetic_energy_far_away_eV": 2.5, "degrees_from_the_normal": 24, "turned_by_degrees": 156, "cost_of_the_rest_of_its_way_when_taken_out_eV": 0.03}], "greatest_kinetic_energy_of_one_of_the_slab's_atoms_eV": {"Ge": {"in_the_trajectory": 6.21, "from_a_head-on_collision_of_two_free_atoms": 22.89}}, "where_the_energy_is_at_the_end_eV": {"the_motion_of_all_that_left": 2.5, "the_motion_of_all_that_stayed": 5.79, "potential_energy": 10.35, "taken_up_by_friction": 6.34, "lost_in_changes_of_electronic_state": 0.15, "lost_by_the_total's_error": -0.13}, "some_steps": {"columns": ["fs", "the projectile's depth, Å", "its kinetic energy, eV", "its nearest atom, Å", "the slab's kinetic energy, eV", "the potential energy, eV"], "rows": [[1.2, -2.62, 25.03, "Ge 3.90", 0.0, -0.03], [7.1, -1.97, 24.99, "Ge 3.48", 0.0, 0.02], [13.0, -1.32, 24.64, "Ge 2.98", 0.0, 0.37], [19.0, -0.67, 23.14, "Ge 2.50", 0.01, 1.86], [25.4, -0.03, 18.84, "Ge 1.97", 0.21, 5.98], [32.9, 0.58, 11.26, "Ge 1.69", 2.62, 11.21], [41.8, 1.03, 11.46, "Ge 2.12", 7.0, 6.56], [82.2, 1.72, 1.27, "Ge 1.79", 8.44, 15.41], [165.6, 1.28, 2.06, "Ge 2.95", 5.58, 16.1], [228.6, -0.26, 2.28, "Ge 2.98", 4.77, 15.93], [300.6, -2.52, 2.53, "Ge 4.22", 6.0, 13.51], [342.6, null, null, null, 6.72, 12.17], [510.6, null, null, null, 6.36, 10.26]]}}, "the_hardest_collision": {"about": "The step with the greatest force on the projectile, before anything had left. Its potential energy counts from the slab at rest and the projectile far away, and is a single point in each method on r²SCAN's structures. ", "fs": 32.9, "depth_Å": 0.58, "nearest_atom": "Ge", "distance_Å": 1.69, "r²SCAN_force_eV_per_Å": 27.4, "the_projectile's_kinetic_energy_eV": 11.26, "potential_energy_eV": {"r²SCAN": 11.21, "r²SCAN+rVV10": 11.0, "PBEsol": 10.38, "RPBE": 11.7}, "the_methods'_spread": "1.32 eV, which is 5% of the impact's energy"}, "afterwards": {"about": "The slab was relaxed in r²SCAN to forces of 0.06 eV/Å, which can leave a few tenths of an eV of strain. The lasting energy is that of this slab, and of each atom or group that was taken out, relaxed and at rest, over the untouched slab's and the free projectile's. The other methods' are single points on r²SCAN's structures. One k-point couples the damage to its periodic images, so each method's value includes +1.15 eV, by which a shifted 2×2 mesh changes r²SCAN's on the same structures.", "lasting_energy_eV (negative is downhill)": {"r²SCAN": 4.53, "r²SCAN+rVV10": 4.62, "PBEsol": 3.93, "RPBE": 3.37}, "methods_on_its_sign": "they agree", "starting_places_with_no_like_atom_within_1_Å": "5 Ge", "the_furthest_moves_of_over_1_Å": ["Ge from -6.91 -0.66 -0.83 to -9.75 -1.44 1.08", "Ge from -4.77 0.21 -1.61 to -6.21 1.29 -0.88", "Ge from 2.70 1.03 0.00 to 2.11 -0.74 -0.22", "Ge from 4.40 -0.66 -0.83 to 4.61 -1.38 0.15", "Ge from 1.00 0.08 -1.61 to 1.50 0.96 -1.74"]}, "starting_structure": {"about": "36 atoms at and beneath the first contact, relaxed in r²SCAN. All places are in Cartesian Å, with x and y from the aim, and z from the host's top. The line of flight crosses x = y = 0 at z = 2.00.", "cell": [[11.313, 11.313, 0.0], [-11.313, 11.313, 0.0], [0.0, 0.0, 23.7]], "r²SCAN_gap_on_these_k-points_eV": 0.29, "atoms": ["Ge 2.70 1.03 0.00", "Ge 1.83 -3.74 0.00", "Ge -3.83 1.91 -0.01", "Ge -2.96 -4.63 0.00", "Ge 0.13 -2.06 -0.83", "Ge 4.40 -0.66 -0.83", "Ge -1.25 5.00 -0.83", "Ge -1.25 -6.32 -0.83", "Ge -2.01 -2.93 -1.61", "Ge -4.77 0.21 -1.61", "Ge 6.54 0.21 -1.61", "Ge 1.00 0.08 -1.61", "Ge -2.13 2.86 -1.62", "Ge 3.53 -2.79 -1.62", "Ge 3.64 2.73 -1.61", "Ge 0.88 -5.45 -1.61", "Ge 0.88 5.87 -1.61", "Ge -3.40 -1.36 -2.95", "Ge 2.26 4.30 -2.95", "Ge -0.57 1.46 -2.95", "Ge -0.57 -4.19 -3.21", "Ge 5.08 1.46 -3.21", "Ge 2.25 -1.37 -3.21", "Ge -3.40 4.29 -3.21", "Ge -1.96 0.03 -4.41", "Ge 0.82 2.90 -4.41", "Ge -4.84 -2.75 -4.41", "Ge 0.87 -2.80 -4.59", "Ge 3.64 0.07 -4.60", "Ge -4.79 2.85 -4.59", "Ge -0.58 -1.36 -5.92", "Ge 2.21 1.51 -5.92", "Ge -3.35 1.42 -5.92", "Ge -0.56 4.29 -5.92", "Ge 2.30 -4.24 -5.92", "Ge 0.84 0.05 -7.32"]}, "run_times": ["r²SCAN relaxation in VASP (144 atoms): 1,905 s on 32 vCPUs (AMD EPYC).", "single points of a free atom or molecule in VASP, in several spin states (r²SCAN) (1 atoms): 32 s on 16 vCPUs (AMD EPYC).", "a leg of a r²SCAN trajectory in VASP, 8 runs (145 atoms): 1,542 to 8,428 s each on 32 vCPUs (AMD EPYC, Intel Xeon).", "r²SCAN relaxation in VASP, after an impact, 2 runs (144 atoms): 6,526 to 9,093 s each on 32 vCPUs (AMD EPYC, Intel Xeon).", "single points in VASP (r²SCAN, r²SCAN+rVV10, PBEsol, RPBE), 3 runs (144 to 145 atoms): 718 to 1,300 s each on 32 vCPUs (AMD EPYC).", "single points of a free atom or molecule in VASP, in several spin states (r²SCAN, r²SCAN+rVV10, PBEsol, RPBE) (1 atoms): 54 s on 16 vCPUs (AMD EPYC).", "single point in VASP (r²SCAN), 2 runs (144 atoms): 1,390 to 1,462 s each on 32 vCPUs (AMD EPYC).", "r²SCAN single point in VASP, with Bader's charges by critic2 (144 atoms): 374 s on 32 vCPUs (Intel Xeon)."]}